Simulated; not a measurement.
{"formula": "La5Sn3P", "space_group": "P6_3/mcm", "property": "orbital make-up of the electronic states", "method": {"name": "r²SCAN, with Löwdin's projections of the states", "program": "our DFT code", "known_error": "In our tests on 61 crystals, our DFT code and VASP agreed within 0.05 eV on a centre and 1 point on a share nine times in ten, but another choice of orbitals often changes a share by 10 to 60% of itself, and typically moves a centre by 0.1 eV, or by 0.3 for an early metal's d and 0.7 for a metal's p."}, "notes": ["Our DFT code projects the states on free atoms' orbitals, made orthogonal by Löwdin's method, and our own script averages over energy, so counts and shares are approximate.", "A shell's centre is the mean energy of the middle 80% of its filled states, over all its element's atoms, and its marks are the means around their 10% and 90% points. Its count includes its share of the bonds, so a formally empty shell has one too.", "Energies are from the Fermi level, and states are counted down to −12 eV, or −17 for La 5d, Sn 5s, Sn 5p and P 3p. A shell may have gaps between its marks, so its centre is a mean and needn't be a level. Weight in a distant band can pull a mark far out, and the centre too.", "Densities of states are of both spins, and are converged to about 5%, except beside narrow peaks and in dips. Those at the Fermi level are averaged over about 0.1 eV, so beside a steep edge they take in its tail.", "The rest of the states lies in shells that aren't named, such as most elements' outer s, or in no orbital, as between the atoms. Most metals' empty p shells aren't projected on, so their neighbours' counts and shares take in part of that weight.", "The d shell of La is wide enough to take in part of the neighbours' states, so its weight in the filled states and at the Fermi level can be too high.", "The f shell of La is empty in the free atom, so its count is mixed in from other states, and its weight in the filled states and at the Fermi level depends much on the projection.", "These states are calculated without spin–orbit coupling, which would split Sn 5p."], "caution": "The crystal's structure or ground state is in some doubt; see the notes after the results.", "values": {"filled_shells": {"La 5d": {"electrons_per_atom": 1.9, "centre_eV": -1.86, "lower_mark_eV": null, "upper_mark_eV": -0.4}, "La 4f": {"electrons_per_atom": 0.1, "centre_eV": -1.21, "lower_mark_eV": -3.7, "upper_mark_eV": -0.4}, "Sn 5s": {"electrons_per_atom": 1.4, "centre_eV": -6.7, "lower_mark_eV": -7.1, "upper_mark_eV": -5.8}, "Sn 5p": {"electrons_per_atom": 3.1, "centre_eV": -1.3, "lower_mark_eV": -2.5, "upper_mark_eV": -0.5}, "P 3p": {"electrons_per_atom": 3.7, "centre_eV": -2.41, "lower_mark_eV": -3.1, "upper_mark_eV": -1.1}}, "states_at_the_fermi_level_per_eV_per_atom": 0.14, "mean_states_per_eV_per_atom_in_ranges_from_the_fermi_level": {"−1.5 to 0 eV": 0.86, "−0.3 to 0 eV": 0.18, "0 to 0.3 eV": 0.41, "0 to 1.5 eV": 0.78}, "shares_at_the_fermi_level_percent": {"La 5d": 76, "Sn 5p": 13, "La 4f": 4, "P 3p": 2, "Sn 5s": 1, "the rest": 4}, "states_at_the_fermi_level_per_eV_per_atom_of_its_element": {"La 5d": 0.18, "La 4f": 0.011, "Sn 5s": 0.003, "Sn 5p": 0.053, "P 3p": 0.019}}, "structure": {"cell": {"a": 9.583, "c": 7.318}, "sites": [["La", "4d", "1/3", "2/3", 0], ["La", "6g", 0.2385, 0, 0.25], ["Sn", "6g", 0.5977, 0, 0.25], ["P", "2b", 0, 0, 0]], "relaxed_in": "r²SCAN", "starting_structure": "a guess, made by putting other elements into another crystal's structure, and relaxing or resizing it with learned potentials"}, "ground_state": {"method": "r²SCAN", "program": "our DFT code", "energy_above_hull_meV_per_atom": 5, "magnetic_order": "none"}, "notes_on_the_results": {"notes": ["Part of La 5d lies far down, among the s bands, which pull its lower mark down to −5.9 eV, so that isn't given as a value.", "Within 1.5 eV of the Fermi level the density of states, per eV and atom and averaged over about 0.1 eV, is highest (1.32) at −0.40 eV. It stays above half of that from −2.08 to −0.28 eV, which reaches beyond those 1.5 eV. Within 1.5 eV of the Fermi level it is lowest (0.11) at −0.05 eV.", "The remaining notes are on the crystal's structure and ground state.", "The ground state's bands, in r²SCAN, touch or overlap only slightly, and that functional can close a real gap."]}, "run_times": {"this_property": ["Our DFT code, r²SCAN single point with density of states (18 atoms, 5×5×5 k-mesh, 576-point k-mesh for the density of states): 45 s on 16 vCPUs (AMD EPYC)."]}}